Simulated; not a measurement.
{"property": "energy of slip along a plane", "host": "CdTe", "host_structure": "zinc-blende", "slip": "slip by 1/6[1 1 -2] on (1 1 1), in the glide set", "condition": "−3% of normal strain", "series": ["The slip by 1/6[1 1 -2] on (1 1 1), in the glide set in zinc-blende CdTe, by normal strain"], "definition": "It's the generalised stacking-fault energy: the excess over the perfect crystal, for each unit of area, as the crystal above a plane slips on that below. Its highest value is the unstable fault energy, and isn't a dislocation's Peierls barrier. On the straight path the atoms and the cell relax only along the normal. No atom relaxes along the vector, and the plane keeps its smallest cell, so a lower route may exist. The strain lies along the normal, with the plane's lattice held. Every functional's energy is at r²SCAN's constant normal stress, and counts the work done against that, which is most of the strain's effect, so their agreement on it says little.", "method": "r²SCAN, with plane waves and PAW, in a leaning periodic cell of 12 atoms with no vacuum, and one slip plane in its 22 Å. The learned potential PET-MAD mapped 99 shifts, up to 0.9 Å to either side of the straight path, in the unstrained neutral crystal. It found no route over 4% lower, and r²SCAN's top fell by under 2% when it was shaken and freed sideways. The plane waves faded out smoothly about a cutoff of 390 eV, with Gaussian smearing of 0.05 eV, and energies are taken to zero width. It was relaxed on 6×6×1 k-points, and its energy is on 10×10×1. The DFT code's search for lower electronic states ran on each final structure, and included magnetic ones. HSE06, PBEsol and LDA repeated the highest points and the end as single points on r²SCAN's structures, at 300, 300 and 300 eV. The structures were scaled by 0.990 for PBEsol and 0.977 for LDA, which brings the pure host to that functional's own volume. HSE06 took the coarser mesh, and its energies add r²SCAN's change from that to the finer one. There is no spin–orbit coupling, and no vibration or temperature. Neighbours are listed out to 3.46 Å, or to 1.22 times the nearest one's distance if that is more.", "known_errors": "The energy of slip hasn't been checked against measurements. Cells half as long again moved six curves' tops by 0.3% on average. A search on a wider grid, with about four times the points, found no lower unbroken path for any of 20 curves drawn at random. The effect of strain or of carriers hasn't been checked against measurements.", "geometry_r2SCAN": {"vector_in_the_printed_cells_ang": [2.318, 1.338, 0.0], "its_length_ang": 2.677, "gap_between_the_atomic_planes_ang": 0.869}, "straight_path": {"highest_energy_mJ_per_m2": {"r2SCAN": 582, "HSE06": 571, "PBEsol": 623, "LDA": 684}, "agreement": "The methods agree on the sign. They span 113, or 18% of their mean size.", "its_share_of_the_vector": 0.5, "steepest_slope_r2SCAN_GPa": 7.29, "curve_r2SCAN": {"share_of_the_vector": [0.1, 0.2, 0.3, 0.4, 0.5, 0.6, 0.7, 0.8, 0.9, 1.0], "energy_mJ_per_m2": [108, 298, 456, 550, 582, 553, 460, 306, 119, 14.9], "restoring_stress_GPa": [6.67, 6.85, 4.75, 2.34, 0.04, -2.26, -4.65, -6.72, -6.53, 0.0], "expansion_along_the_normal_ang": [0.07, 0.2, 0.31, 0.38, 0.4, 0.38, 0.31, 0.21, 0.09, 0.03], "gap_on_the_mesh_eV": [1.72, 1.48, 1.29, 1.18, 1.14, 1.18, 1.3, 1.49, 1.71, 1.79], "shortest_distance_across_the_plane_ang": ["Te–Cd 2.72", "Te–Cd 2.69", "Te–Cd 2.67", "Te–Cd 2.67", "Te–Cd 2.67", "Te–Cd 2.67", "Te–Cd 2.67", "Te–Cd 2.69", "Te–Cd 2.73", "Te–Cd 2.82"]}, "at_the_highest_point_r2SCAN": {"on_the_coarser_mesh_mJ_per_m2": 582, "nearest_inequivalent_atoms": [{"element": "Te", "height_ang": -4.31, "neighbours_ang": "1 Cd at 2.792, 3 Cd at 2.815", "bader_charge_e": -0.6}, {"element": "Cd", "height_ang": -3.44, "neighbours_ang": "1 Te at 2.781, 3 Te at 2.815", "bader_charge_e": 0.63}, {"element": "Te", "height_ang": -0.66, "neighbours_ang": "2 Cd at 2.668, 1 Cd at 2.781", "bader_charge_e": -0.64}, {"element": "Cd", "height_ang": 0.66, "neighbours_ang": "2 Te at 2.668, 1 Te at 2.763", "bader_charge_e": 0.6}, {"element": "Te", "height_ang": 3.42, "neighbours_ang": "1 Cd at 2.763, 3 Cd at 2.818", "bader_charge_e": -0.6}, {"element": "Cd", "height_ang": 4.3, "neighbours_ang": "1 Te at 2.793, 3 Te at 2.818", "bader_charge_e": 0.61}], "cell_ang": [[4.637, 0.0, 0.0], [2.318, 4.016, 0.0], [1.159, 0.669, 22.434]], "atoms_ang": ["Cd 2.318 1.339 0.384", "Te 2.318 1.339 3.176", "Cd 4.637 2.677 4.061", "Te 4.637 2.677 6.852", "Cd 6.955 4.016 7.723", "Te 6.955 4.016 10.504", "Cd 3.478 2.008 11.824", "Te 3.478 2.008 14.587", "Cd 5.796 3.346 15.466", "Te 5.796 3.346 18.258", "Cd 1.159 0.669 19.143", "Te 1.159 0.669 21.934"]}}, "energy_at_the_straight_path's_end_mJ_per_m2": {"r2SCAN": 14.9, "HSE06": 14.0, "PBEsol": 17.2, "LDA": 20.0}, "perfect_crystal_r2SCAN": {"space_group": "F-43m (216)", "unstrained_cell_to_which_the_indices_refer": {"a_ang": 6.558, "b_ang": 6.558, "c_ang": 6.558, "alpha": 90.0, "beta": 90.0, "gamma": 90.0}, "bulk_modulus_at_fixed_shape_and_sites_GPa": 40, "unstrained_gap_eV": 1.17, "stress_xx_yy_zz_GPa_tension_positive": [-0.9, -0.9, -2.1], "atoms": [{"element": "Cd", "neighbours_ang": "1 Te at 2.804, 3 Te at 2.815", "bader_charge_e": 0.61}, {"element": "Te", "neighbours_ang": "1 Cd at 2.804, 3 Cd at 2.815", "bader_charge_e": -0.61}]}, "run_times": ["r²SCAN relaxation of the perfect crystal, in the DFT code (2 atoms): 9 s on 8 vCPUs (AMD EPYC).", "a search of paths of slip on the learned potential PET-MAD (6 atoms): 28 s on 16 vCPUs (AMD EPYC).", "r²SCAN single points of the perfect crystal, in the DFT code (12 atoms): 58 s on 8 vCPUs (Intel Xeon).", "r²SCAN relaxations and single points along a slip, in the DFT code, 2 runs (12 atoms): 118 to 342 s each on 16 vCPUs (AMD EPYC, Intel Xeon).", "HSE06 single points on r²SCAN's structures, in the DFT code (12 atoms): 152 s on 16 vCPUs (AMD EPYC).", "PBEsol search for the perfect crystal's volume, in the DFT code (2 atoms): 4 s on 8 vCPUs (AMD EPYC).", "PBEsol single points on r²SCAN's structures, in the DFT code (12 atoms): 54 s on 16 vCPUs (Intel Xeon).", "LDA search for the perfect crystal's volume, in the DFT code (2 atoms): 3 s on 8 vCPUs (AMD EPYC).", "LDA single points on r²SCAN's structures, in the DFT code (12 atoms): 34 s on 16 vCPUs (Intel Xeon 6975P-C)."]}